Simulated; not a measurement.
{"formula": "Rb5Te2Br2", "space_group": "Cmce", "property": "Bader charges", "method": {"name": "r²SCAN+rVV10, with Bader's analysis of the density", "program": "our DFT code", "known_error": "In our tests on over 100 crystals, our DFT code's and VASP's mean charges of an element differed by 0.01 e in the median, and by about 0.3 e at most, in perchlorates, where our DFT code's match a calculation with all the electrons."}, "notes": ["A Bader charge is not an oxidation state: in a salt it's usually smaller, and in an alloy it also counts how the atoms share the space.", "Our own script averages the atoms' charges, and gives any maximum of the density on a bond between two like atoms of a non-metal or metalloid to those atoms.", "The values leave out spin–orbit coupling.", "The remaining notes are on the crystal's structure and ground state.", "Where the moments lie on non-metals, the gap in r²SCAN+rVV10 can be far narrower than a hybrid functional's.", "r²SCAN+rVV10 can choose the wrong magnetic order, or give one to a crystal that really has none."], "caution": "The crystal's structure or ground state is in some doubt; see the notes after the results.", "structure": {"cell": {"a": 17.289, "b": 9.252, "c": 9.31}, "sites": [["Rb", "4a", 0, 0, 0], ["Rb", "16g", 0.1405, 0.1668, 0.3374], ["Te", "8f", 0, 0.129, 0.63], ["Br", "8d", 0.2022, 0, 0]], "relaxed_in": "r²SCAN+rVV10", "starting_structure": "a guess, made by putting other elements into a known structure and scaling its cell"}, "values": {"mean_charges_e": {"Rb": 0.79, "Te": -1.13, "Br": -0.86}, "mean_basin_volumes_Å3": {"Rb": 30.3, "Te": 56.8, "Br": 50.1}}, "ground_state": {"method": "r²SCAN+rVV10", "program": "our DFT code", "energy_above_hull_meV_per_atom": 50, "magnetic_order": "ferromagnetic", "kind_of_order_is_decided_in_this_method": false}, "notes_on_the_results": {"notes": ["The remaining notes are on the crystal's structure and ground state.", "The magnetic order is undecided, since the lowest states are too close to rank with confidence."]}, "run_times": {"this_property": ["Our DFT code, r²SCAN+rVV10 single point with Bader charges (18 atoms, 72 k-points, spin-polarised): 51 s on 16 vCPUs (Intel Xeon)."]}}